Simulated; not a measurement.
{"property": "nucleation of a metal on a surface: a small cluster, flat against heaped", "metal": "Mo", "atoms": 5, "substrate": "α-cristobalite SiO₂(101) with 4.9 Si–H per nm²", "series": ["Mo clusters on α-cristobalite SiO₂(101) with 4.9 Si–H per nm², by the number of atoms", "Clusters of 5 atoms on α-cristobalite SiO₂(101) with 4.9 Si–H per nm², by the metal", "Clusters of 5 Mo atoms, by the substrate"], "slab": "The slab was cut from the bulk crystal, with two sheets of tetrahedra. Its lowest layers are held at the bulk's places, and their cut bonds are capped with H. Its top was annealed with the learned potential PET-MAD-S 1.6, and r²SCAN+rVV10 then chose among several forms. Its cell has 104 atoms.", "method": "Plane-wave PAW DFT, with a dipole correction, a 2×2 k-mesh and 0.03 eV of Gaussian smearing, from which the energies are extrapolated to none. r²SCAN+rVV10 (cutoff 570 eV) chose the structures. PBEsol (510 eV) and rev-vdW-DF2 (510 eV) relaxed those again wherever they give a value, with no wider search. All are on r²SCAN+rVV10's lattice. In the DFT code each final energy had a search for lower electronic states with collinear spins, which doesn't try every magnetic order. There is no spin–orbit, zero-point or thermal term, and no vibrations were calculated. The free atom is in each method's lowest state, which needn't be the real atom's.", "search": "The learned potentials PET-MAD-S v1.6.0 and PET-OMat-S v1.0.0 (with D3) and a third one relaxed 526 random, grown and altered starts, and any that split or came within 4.3 Å of its periodic image was dropped. r²SCAN+rVV10 at 450 eV on a 1×1 k-mesh shifted off Γ began to relax 24 of their low structures, and went on with 10, of which 3 had the full settings. A potential also chose some of the relaxations' steps, but every structure here ends on DFT's own forces (at most 0.06 eV/Å, or 0.08 in the other relaxed methods).", "definitions": "A cluster is heaped if an atom sits on top of others, or stands over 1.2 Å above one and clearly further from the slab, so an upright one counts. Any other is called flat, and can be tilted, puckered or even three-dimensional. Either may be a saddle. One under which a bond of the slab has parted counts apart, as reacted. Reactions, alloying and defects weren't searched for. But for their difference, the energies are of the lower of flat and heaped, and a positive binding is a gain.", "known_errors": "This method missed our own marks against measurements. In r²SCAN+rVV10, dimers' binding on metals had a median error of 47% (0.09 eV; always guessing the measured median gives 34%), too strong in 6 of 14, with the right sign in 10 of 11 changes over 0.1 eV. Lone atoms' binding, nearly all on metals, had a median error of 26% (0.53 eV; always guessing the measured median gives 15%), too strong in 21 of 26, with the right sign in 48 of 62 changes over 0.1 eV. Whether the flat cluster of six is the lower gave the observed wetting in 50 of 59 pairs, and wrongly said 'wets' in 9 and 'does not wet' in 0, while guessing that metals alone are wetted gets 50. No nitride, silica or passivated face was among these. A search of twice the effort from another seed, on 25 random pairs of this sort, ended over 0.1 eV lower for 8 of 129 structures and as much higher for 1 (by at most 1.2 eV, or 11% of that one's binding against free atoms). It found 6 forms that the first hadn't, and missed 3. With a denser mesh (and a metal one layer thicker) or a wider sheet, the binding per atom of 12 clusters of four against free atoms moved by at most 0.09 eV (2%). Heaped less flat moved by at most 0.11 eV (10% of its mean size), but for one case whose new search missed the lowest heap, by 2.0 eV.", "doubts": ["Some of these results are doubtful; see the notes after them."], "energies_eV": {"binding per atom, against lone adatoms": {"r²SCAN+rVV10": 2.43, "PBEsol": 3.78, "rev-vdW-DF2": 3.4}, "binding of the last atom, against a lone adatom": {"r²SCAN+rVV10": 3.66, "PBEsol": 5.33, "rev-vdW-DF2": 4.84}, "energy per atom over the bulk metal": {"r²SCAN+rVV10": 3.32, "PBEsol": 3.22, "rev-vdW-DF2": 3.15}, "binding per atom, against free atoms": {"r²SCAN+rVV10": 2.67, "PBEsol": 3.9, "rev-vdW-DF2": 3.61}, "binding against two clusters, of 3 and 2 atoms": {"r²SCAN+rVV10": 5.28}}, "agreement_on_the_sign": {"binding per atom, against lone adatoms": "all 3 methods agree"}, "forms_not_found": {"flat": "Of the flat structures that r²SCAN+rVV10 followed, 5 became heaped and 2 reacted with the surface."}, "reacted_over_the_lowest_intact_in_r²SCAN+rVV10_eV": -1.89, "structures_in_r²SCAN+rVV10": {"surface_cell_ang": [[12.86, 0.0], [-2.05, 12.69]], "heaped": {"shape": "three-dimensional", "raised_atoms": 2, "distances_between_neighbours_ang": [2.22, 2.25, 2.33, 2.34, 2.42, 2.6, 2.65, 2.8, 2.89], "each_atom's_nearest_in_the_slab_ang": ["H 3.84", "Si 3.54", "O 2.29, Si 2.37", "H 1.83, Si 2.75", "H 2.44"], "heights_over_the_clean_slab's_highest_atom_but_H_ang": [3.94, 3.35, 2.15, 2.04, 2.06], "largest_move_of_a_slab_atom_but_H_ang": 0.35, "bader_charge_e": 0.63, "atoms'_Hirshfeld_moments_muB": [0.6, -0.2, 0.1, -0.2, -0.4], "moment_of_the_cell_muB": 0.0, "highest_filled_and_lowest_empty_level_on_the_mesh_from_the_vacuum_eV": [-3.52, -2.6], "binding_within_the_cluster_lifted_off_and_frozen_eV": 10.8, "binding_of_that_frozen_cluster_to_the_slab_eV": 2.53, "distance_to_its_periodic_image_ang": 9.9, "atoms_from_its_middle_ang": ["Mo -0.07 -0.92 1.23", "Mo -0.75 1.52 0.64", "Mo 1.18 0.96 -0.56", "Mo -1.37 -0.20 -0.67", "Mo 1.01 -1.36 -0.65"], "nearest_slab_atoms_ang": ["H -1.00 -0.37 -2.45", "H -3.32 -0.37 -1.67", "O 1.63 1.90 -2.59", "Si 0.17 0.82 -2.70", "H 0.41 -3.41 -1.83", "O 2.72 -1.44 -3.12", "Si -3.44 -0.74 -3.13", "H 3.89 -2.79 -1.40"]}, "reacted": {"shape": "three-dimensional", "distances_between_neighbours_ang": [2.17, 2.3, 2.38, 2.46, 2.53, 2.55, 2.56, 2.8, 3.21], "each_atom's_nearest_in_the_slab_ang": ["H 3.27", "H 1.85, Si 2.48", "H 1.84, H 1.90, O 2.23", "H 2.41, O 2.42", "H 1.98, Si 2.49"], "heights_over_the_clean_slab's_highest_atom_but_H_ang": [3.42, 2.62, 1.71, 1.26, 2.05], "slab_bonds_parted": {"H–Si": 2}, "largest_move_of_a_slab_atom_but_H_ang": 0.26, "bader_charge_e": 1.75, "atoms'_Hirshfeld_moments_muB": [0.8, -0.7, 0.4, -0.2, -0.3], "moment_of_the_cell_muB": 0.0, "highest_filled_and_lowest_empty_level_on_the_mesh_from_the_vacuum_eV": [-3.82, -3.11], "distance_to_its_periodic_image_ang": 9.4, "atoms_from_its_middle_ang": ["Mo 0.05 -1.08 1.21", "Mo 1.70 0.55 0.41", "Mo -0.22 1.62 -0.50", "Mo 0.30 -1.10 -0.95", "Mo -1.83 0.00 -0.16"], "nearest_slab_atoms_ang": ["H -1.56 1.73 0.76", "H 1.16 2.30 0.61", "O 0.61 1.91 -2.55", "H 1.60 -3.07 -1.42", "O -0.92 -1.95 -2.85", "Si 2.02 0.99 -2.01", "Si -1.93 -0.59 -2.58", "H -1.78 3.62 -0.91", "O 2.13 -0.07 -3.29", "Si -0.54 1.86 -3.73"]}}, "lone_adatom": {"binding_against_the_free_atom_eV": {"r²SCAN+rVV10": 0.24, "PBEsol": 0.12, "rev-vdW-DF2": 0.22}, "in_r²SCAN+rVV10": {"each_atom's_nearest_in_the_slab_ang": ["O 3.31"], "heights_over_the_clean_slab's_highest_atom_but_H_ang": [2.34], "largest_move_of_a_slab_atom_but_H_ang": 0.02, "bader_charge_e": 0.09, "atoms'_Hirshfeld_moments_muB": [5.7], "moment_of_the_cell_muB": 6.0, "highest_filled_and_lowest_empty_level_on_the_mesh_from_the_vacuum_eV": [-4.54, -1.21]}}, "free_atom's_unpaired_electrons": {"r²SCAN+rVV10": 6.0, "PBEsol": 6.0, "rev-vdW-DF2": 6.0, "HSE06+D3(BJ)": 6.0}, "bulk_metal_cohesive_energy_eV": {"r²SCAN+rVV10": 5.99, "PBEsol": 7.12, "rev-vdW-DF2": 6.76}, "clean_slab_in_r²SCAN+rVV10": {"band_edges_from_the_vacuum_on_a_2x2_mesh_through_Gamma_eV": [-8.14, -0.75]}, "other_runs": "Those of the lone adatom, the clean slab and the other references are in this pair's record of two atoms, and each smaller cluster's in its own.", "notes_on_the_results": {"doubts": ["With 1, 2, 3, 4 and 5 Mo a reacted structure lies lower in r²SCAN+rVV10, so the intact ones that the energies use are only metastable."]}, "run_times": ["relaxations with a learned potential, and not DFT, 4 runs (109 atoms): 1 to 40 s each on one shared H100.", "search for a cluster's structures on the learned potential PET-MAD-S v1.6.0 (109 atoms): 1,397 s on 8 vCPUs (AMD EPYC).", "search for a cluster's structures on the learned potential PET-OMat-S v1.0.0 (109 atoms): 1,042 s on 8 vCPUs (AMD EPYC).", "r²SCAN+rVV10 points of a first look at a cluster (first steps chosen on PET-OMat-S v1.0.0, corrected to them), in the DFT code, 13 runs (109 atoms): 279 to 1,250 s each on 8 vCPUs (AMD EPYC, AMD EPYC 9755, Intel Xeon).", "r²SCAN+rVV10 points of a first look at a cluster, in the DFT code, 6 runs (109 atoms): 309 to 972 s each on 8 vCPUs (AMD EPYC, AMD EPYC 9755, Intel Xeon).", "r²SCAN+rVV10 points of a first look at a cluster (first steps chosen on PET-MAD-S v1.6.0, corrected to them), in the DFT code, 5 runs (109 atoms): 436 to 610 s each on 8 vCPUs (AMD EPYC, AMD EPYC 9755, Intel Xeon).", "r²SCAN+rVV10 points that relax a cluster (first steps chosen on PET-OMat-S v1.0.0, corrected to them), in the DFT code, 7 runs (109 atoms): 840 to 3,064 s each on 8 vCPUs (AMD EPYC, AMD EPYC 9755, Intel Xeon).", "r²SCAN+rVV10 points that relax a cluster, in the DFT code, 3 runs (109 atoms): 233 to 2,389 s each on 8 vCPUs (AMD EPYC, Intel Xeon).", "r²SCAN+rVV10 points that relax a cluster, with the search for lower states, in the DFT code, 3 runs (109 atoms): 449 to 832 s each on 16 vCPUs (AMD EPYC, Intel Xeon).", "PBEsol points that relax a cluster, with the search for lower states, in the DFT code (109 atoms): 276 s on 16 vCPUs (AMD EPYC).", "rev-vdW-DF2 points that relax a cluster, with the search for lower states, in the DFT code (109 atoms): 1,248 s on 16 vCPUs (Intel Xeon).", "r²SCAN+rVV10 single points of a cluster lifted off its slab, with the search for lower states, in the DFT code (5 atoms): 171 s on 8 vCPUs (AMD EPYC)."]}